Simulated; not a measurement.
{"property": "segregation of a dopant, solute or vacancy to a planar fault", "host": "AlAs", "host_structure": "zinc-blende", "fault": "antiphase boundary on (1 1 0)", "guest": "P on a site of As, neutral", "series": ["Guests on sites of As at the antiphase boundary on (1 1 0) in zinc-blende AlAs"], "definition": "A segregation energy is that of the cell with the guest at a site, less that with it at the reference, 9.1 Å from the fault's middle. A negative one means that the fault binds the guest. The two elements change places across the boundary, so that as built like atoms bond, as many of each. As the clean fault relaxed, its two sides moved 0.4 Å sideways from the ideal structure's. The record is for this charge alone, which needn't be the stable one.", "method": "r²SCAN, with plane waves and PAW, in a fixed periodic cell of 216 sites, in which the faults lie 18 Å apart and the guest 11.4 Å from its images. The learned potential PET-MAD, which knows no charge, relaxed 20 starts, with the guest or its neighbours pushed off each site. r²SCAN relaxed every atom, from each ideal site, shaken and without symmetry. The plane waves faded out smoothly about a cutoff of 390 eV, with Gaussian smearing of 0.01 eV, and energies are taken to zero width. The k-mesh was 2×2×1, shifted off Γ. The DFT code's search for lower electronic states ran on each final structure, and included magnetic ones. HSE06 and PBEsol repeated the main sites as single points on r²SCAN's structures, at 300 and 300 eV. The structures were scaled by 0.999 for PBEsol, which brings the pure host to that functional's own volume. There is no spin–orbit coupling, and no vibration or temperature. Neighbours are listed out to 3.00 Å, or to 1.22 times the nearest one's distance if that is more.", "known_errors": "No segregation energy has been checked against a measurement. Wider or longer cells moved ten guests' energies by 0.003 eV (3%) on average, and at most by 0.019. A search with about three times the starts, and harder shakes, changed one of 32 cases drawn at random by over 0.01 eV: an interstitial H, by 0.08. None of those guests had a lone pair.", "doubts": ["Some of these results are doubtful; see the notes after them."], "segregation_energy_on_the_site_nearest_the_fault's_middle_eV": {"r2SCAN": 0.068, "HSE06": 0.07, "PBEsol": 0.062}, "agreement": "The methods agree on the sign. They span 0.008, or 12% of their mean size.", "lowest_site_near_the_fault": {"height_ang": -3.09, "segregation_energy_eV": {"r2SCAN": -0.033, "HSE06": -0.034, "PBEsol": -0.032}}, "sites": [{"height_ang": -1.08, "segregation_energy_eV": {"r2SCAN": 0.068, "HSE06": 0.07, "PBEsol": 0.062}, "r2SCAN": {"without_the_guest": {"neighbours_ang": "1 As at 2.462, 2 Al at 2.484, 1 Al at 2.492"}, "neighbours_ang": "1 As at 2.367, 2 Al at 2.416, 1 Al at 2.421", "move_off_the_site_ang": 0.03, "gap_on_a_mesh_that_misses_the_band_edges_eV": 1.57}}, {"height_ang": -3.09, "segregation_energy_eV": {"r2SCAN": -0.033, "HSE06": -0.034, "PBEsol": -0.032}, "r2SCAN": {"without_the_guest": {"neighbours_ang": "1 Al at 2.444, 2 Al at 2.451, 1 Al at 2.462"}, "neighbours_ang": "1 Al at 2.378, 2 Al at 2.388, 1 Al at 2.397", "move_off_the_site_ang": 0.01, "gap_on_a_mesh_that_misses_the_band_edges_eV": 1.56}}, {"height_ang": -5.05, "segregation_energy_eV": {"r2SCAN": 0.004}, "r2SCAN": {"without_the_guest": {"neighbours_ang": "2 Al at 2.458, 2 Al at 2.470"}, "neighbours_ang": "2 Al at 2.396, 2 Al at 2.405", "move_off_the_site_ang": 0.01, "gap_on_a_mesh_that_misses_the_band_edges_eV": 1.58}}, {"height_ang": -7.09, "segregation_energy_eV": {"r2SCAN": -0.018}, "r2SCAN": {"without_the_guest": {"neighbours_ang": "2 Al at 2.454, 2 Al at 2.458"}, "neighbours_ang": "2 Al at 2.390, 2 Al at 2.398", "move_off_the_site_ang": 0.0, "gap_on_a_mesh_that_misses_the_band_edges_eV": 1.57}}, {"height_ang": 9.09, "role": "the reference", "stands_at_eV": 0.0, "r2SCAN": {"without_the_guest": {"neighbours_ang": "2 Al at 2.460, 2 Al at 2.465"}, "neighbours_ang": "4 Al at 2.400", "move_off_the_site_ang": 0.0, "gap_on_a_mesh_that_misses_the_band_edges_eV": 1.58}}], "relaxation_volume_at_the_reference_from_the_cell's_pressure_r2SCAN_ang3": -5.0, "clean_fault_r2SCAN": {"energy_mJ_per_m2": 978, "expansion_along_the_normal_ang": 0.1, "volume_for_each_site_ang3": 23.02}, "perfect_crystal_r2SCAN": {"space_group": "F-43m (216)", "unstrained_cell_to_which_the_indices_refer": {"a_ang": 5.679, "b_ang": 5.679, "c_ang": 5.679, "alpha": 90.0, "beta": 90.0, "gamma": 90.0}, "bulk_modulus_at_fixed_shape_and_sites_GPa": 76, "unstrained_gap_eV": 1.81}, "structures_r2SCAN": {"about": "The atoms are those nearest the guest, in Å from it, with z along the fault's normal.", "cell_ang": [[0.0, 11.358, 0.0], [-12.047, 0.0, 0.0], [0.0, 0.0, 36.341]], "at_a_height_of_-1.08_ang": ["P 0.000 0.000 0.000", "As 0.001 1.123 2.084", "Al -1.943 -1.434 0.074", "Al 1.943 -1.434 0.074", "Al 0.000 1.471 -1.923", "Al -2.007 2.607 2.042", "Al 2.009 2.607 2.042", "As -2.000 -2.746 -2.015", "As 2.001 -2.746 -2.015", "As 0.001 0.072 -3.964", "As 4.000 -0.025 -0.015", "As -4.000 -0.025 -0.015", "As -1.997 2.902 -2.017", "As 1.997 2.902 -2.017", "Al 0.001 -0.385 4.087", "Al -1.992 -3.049 2.043", "Al 1.992 -3.049 2.043"], "at_the_reference": ["P 0.000 0.000 0.000", "Al 1.960 1.382 0.000", "Al -1.960 1.383 0.000", "Al 0.000 -1.384 -1.963", "Al 0.000 -1.384 1.963", "As -1.998 -2.824 -1.990", "As -1.998 -2.824 1.990", "As 1.999 -2.824 -1.990", "As 1.999 -2.824 1.990", "As -1.999 2.827 -1.988", "As -1.999 2.827 1.989", "As 2.000 2.827 -1.988", "As 2.000 2.827 1.989", "As 4.005 0.001 0.000", "As -4.005 0.002 0.000", "As 0.000 0.000 -4.013", "As 0.000 0.001 4.013"]}, "notes_on_the_results": {"doubts": ["The two farthest sites differ by 0.018 eV, or 26% of the largest energy near the fault, so the reference is that uncertain."]}, "run_times": ["r²SCAN relaxation of the perfect crystal, in the DFT code (2 atoms): 7 s on 8 vCPUs (AMD EPYC).", "a search of a boundary's structures on the learned potential PET-MAD (36 atoms): 32 s on 16 vCPUs (AMD EPYC).", "r²SCAN relaxation of a fault, with single points of it and of the perfect crystal, in the DFT code (36 atoms): 266 s on 16 vCPUs (AMD EPYC).", "a search of a guest's sites and forms on the learned potential PET-MAD (216 atoms): 98 s on 16 vCPUs (AMD EPYC).", "r²SCAN runs of the wide cell without a guest, in the DFT code, 2 runs (216 atoms): 43 to 139 s each on 16 vCPUs (AMD EPYC, AMD EPYC 9755).", "r²SCAN relaxation and single point of a guest at one site, in the DFT code, 5 runs (216 atoms): 292 to 695 s each on 16 vCPUs (AMD EPYC, Intel Xeon).", "HSE06 single points on r²SCAN's structures, in the DFT code (216 atoms): 2,424 s on 32 vCPUs (AMD EPYC 9755).", "PBEsol search for the perfect crystal's volume, in the DFT code (2 atoms): 4 s on 8 vCPUs (AMD EPYC).", "PBEsol single points on r²SCAN's structures, in the DFT code, 3 runs (216 atoms): 177 to 240 s each on 16 vCPUs (AMD EPYC 9755, Intel Xeon 6975P-C)."]}